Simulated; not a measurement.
{"material": "amorphous Si₇₂Al₁₇Y₁₁ oxide", "family": "silicate, aluminate and oxynitride glasses", "design": {"Al": 17, "Mg": 0, "Sr": 0, "La": 0, "Y": 11, "Sc": 0, "Ta": 0, "Ti": 0, "nitrogen": 0}, "nominal_atomic_percent": {"Si": 25.18, "Al": 5.94, "Y": 3.85, "O": 65.03}, "method": "One small cell of this glass, which a learned potential quenched from the melt. r²SCAN in the DFT code relaxed the atoms without spin, in a cell whose volume the potential had set, and HSE06 was run on the result. A gap lies between a cell's highest filled and lowest empty levels at Γ, so tail and defect states count. The formation energy is from the elements' crystals and O₂ and N₂ molecules, with no correction. The quench is many orders of magnitude faster than any real melt's, and the glass has no hydrogen or pores, so a deposited film may be denser or lighter. This composition may crystallise or unmix when it is really melted.", "check_against_measurements": "None of these values has been checked against measurements.", "atoms_in_the_cell": {"Al": 5, "O": 52, "Si": 20, "Y": 3}, "shows_crystalline_order": false, "formation_energy_ev_per_atom": -3.05, "r2scan_gap_ev": 4.902, "hse06_gap_ev": 6.01, "relaxation": {"converged": true, "steps": 9, "energy_change_ev": -0.126, "largest_force_left_ev_per_angstrom": 0.054}, "structure_from_the_learned_potential": {"cubic_cell_side_angstrom": 10.503, "positions_angstrom": {"Al": [[6.806, 3.613, 9.005], [1.672, 2.489, 0.239], [5.931, 4.404, 6.027], [0.256, 6.342, 2.293], [8.475, 6.004, 10.442]], "O": [[5.642, 4.079, 2.239], [3.372, 2.495, 6.533], [2.559, 3.334, 4.323], [1.166, 7.038, 7.656], [0.756, 8.529, 5.542], [7.892, 2.894, 3.0], [2.364, 9.463, 0.959], [5.883, 3.167, 4.725], [6.939, 2.041, 9.702], [4.84, 0.244, 6.162], [1.841, 2.595, 1.976], [5.022, 7.732, 4.836], [2.824, 5.477, 8.796], [8.618, 7.535, 9.638], [6.58, 6.026, 6.289], [5.982, 0.043, 0.642], [8.355, 4.774, 4.754], [5.613, 0.055, 8.576], [3.168, 7.716, 2.857], [10.243, 0.027, 4.351], [1.505, 5.217, 2.709], [5.541, 6.757, 2.478], [0.048, 2.94, 10.289], [1.841, 0.957, 9.897], [4.265, 4.856, 5.885], [9.672, 6.689, 3.65], [9.709, 8.913, 7.689], [6.974, 3.371, 7.177], [1.723, 4.716, 6.448], [8.377, 4.433, 9.42], [4.229, 5.451, 0.545], [5.043, 9.46, 2.884], [3.079, 3.209, 9.989], [5.606, 1.445, 2.881], [2.194, 9.952, 3.636], [8.804, 2.363, 5.418], [7.439, 0.743, 6.847], [2.045, 0.38, 5.946], [5.253, 4.324, 8.939], [7.611, 10.08, 2.67], [2.456, 9.372, 8.73], [9.8, 5.888, 0.988], [9.539, 6.646, 6.284], [8.076, 10.113, 9.501], [9.275, 2.484, 7.973], [0.21, 4.754, 8.454], [6.482, 8.734, 6.782], [0.638, 8.131, 2.361], [10.45, 3.378, 3.675], [0.059, 9.411, 10.107], [7.687, 7.597, 4.718], [6.884, 5.722, 0.545]], "Si": [[6.719, 0.463, 9.767], [2.097, 8.83, 2.402], [8.131, 2.207, 6.85], [2.991, 3.914, 5.853], [6.272, 2.951, 3.188], [6.128, 10.295, 7.015], [4.717, 7.889, 3.253], [6.349, 7.503, 5.733], [1.644, 9.833, 10.027], [8.939, 3.342, 4.167], [0.041, 7.819, 6.833], [3.855, 4.589, 9.702], [1.452, 3.669, 3.097], [1.121, 10.028, 4.962], [1.515, 5.488, 7.871], [9.222, 8.962, 9.268], [9.79, 3.601, 9.069], [8.771, 6.322, 4.917], [5.591, 5.508, 1.432], [6.14, 10.488, 2.242]], "Y": [[3.184, 0.722, 7.896], [3.715, 1.231, 4.601], [9.202, 8.973, 3.418]]}}, "structure_relaxed_by_dft": {"cubic_cell_side_angstrom": 10.503, "positions_angstrom": {"Al": [[6.822, 3.694, 9.055], [1.622, 2.476, 0.272], [5.935, 4.432, 6.069], [0.281, 6.322, 2.29], [8.459, 5.991, 10.434]], "O": [[5.666, 4.096, 2.299], [3.319, 2.55, 6.545], [2.568, 3.392, 4.324], [1.01, 6.973, 7.906], [0.953, 8.465, 5.744], [7.907, 2.886, 3.056], [2.348, 9.537, 0.96], [5.885, 3.168, 4.775], [6.94, 2.083, 9.685], [4.794, 0.26, 6.153], [1.849, 2.538, 2.015], [5.066, 7.723, 4.732], [2.881, 5.481, 8.756], [8.56, 7.563, 9.692], [6.559, 6.075, 6.306], [5.93, 0.122, 0.597], [8.377, 4.816, 4.742], [5.607, 0.082, 8.538], [3.225, 7.707, 2.748], [10.207, 10.276, 4.4], [1.543, 5.194, 2.614], [5.626, 6.78, 2.347], [10.462, 2.894, 10.422], [1.77, 0.969, 9.868], [4.277, 4.892, 5.899], [9.779, 6.718, 3.696], [9.707, 8.931, 7.732], [7.021, 3.429, 7.202], [1.741, 4.843, 6.406], [8.452, 4.453, 9.373], [4.204, 5.373, 0.552], [5.092, 9.451, 2.797], [2.998, 3.212, 9.982], [5.607, 1.463, 2.901], [2.184, 9.886, 3.667], [8.878, 2.409, 5.47], [7.405, 0.792, 6.798], [1.984, 0.424, 5.924], [5.21, 4.25, 8.907], [7.627, 10.15, 2.558], [2.371, 9.392, 8.722], [9.713, 5.91, 1.059], [9.539, 6.689, 6.315], [8.055, 10.143, 9.492], [9.269, 2.388, 8.039], [0.364, 4.516, 8.484], [6.489, 8.789, 6.689], [0.681, 8.104, 2.303], [10.465, 3.429, 3.68], [0.012, 9.402, 10.171], [7.712, 7.583, 4.662], [6.841, 5.531, 0.412]], "Si": [[6.708, 0.508, 9.736], [2.121, 8.825, 2.378], [8.145, 2.235, 6.878], [2.987, 3.982, 5.853], [6.293, 2.953, 3.237], [6.108, 10.338, 6.976], [4.773, 7.884, 3.148], [6.369, 7.526, 5.673], [1.583, 9.855, 10.035], [8.962, 3.374, 4.192], [0.056, 7.808, 6.932], [3.832, 4.552, 9.687], [1.468, 3.674, 3.084], [1.132, 9.91, 5.011], [1.524, 5.451, 7.904], [9.187, 8.973, 9.293], [9.801, 3.507, 9.122], [8.829, 6.353, 4.92], [5.585, 5.454, 1.387], [6.141, 0.035, 2.19]], "Y": [[3.12, 0.718, 7.915], [3.649, 1.292, 4.646], [9.177, 8.922, 3.214]]}}, "run_times": ["a learned potential's quench at 7 K/ps in LAMMPS, 4 melts to a run, 4 runs (398 to 403 atoms): 3,652 to 4,307 s each on 4 vCPUs (AMD EPYC).", "a learned potential's quench of 6 small cells in LAMMPS (80 atoms): 172 s on 4 vCPUs (AMD EPYC).", "r²SCAN relaxation, 6 runs (80 atoms): 24 to 71 s each on 16 vCPUs (Intel Xeon).", "r²SCAN single point, 6 runs (80 atoms): 7 to 17 s each on 16 vCPUs (Intel Xeon).", "HSE06 single point, 6 runs (80 atoms): 23 to 38 s each on 16 vCPUs (Intel Xeon)."]}